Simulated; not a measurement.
{"material": "amorphous Si₉₃Ti₇ oxynitride with 28% N", "family": "silicate, aluminate and oxynitride glasses", "design": {"Al": 0, "Mg": 0, "Sr": 0, "La": 0, "Y": 0, "Sc": 0, "Ta": 0, "Ti": 7, "nitrogen": 28}, "nominal_atomic_percent": {"Si": 33.76, "Ti": 2.54, "O": 45.86, "N": 17.83}, "method": "One small cell of this glass, which a learned potential quenched from the melt. r²SCAN in the DFT code relaxed the atoms without spin, in a cell whose volume the potential had set, and HSE06 was run on the result. A gap lies between a cell's highest filled and lowest empty levels at Γ, so tail and defect states count. The formation energy is from the elements' crystals and O₂ and N₂ molecules, with no correction. The quench is many orders of magnitude faster than any real melt's, and the glass has no hydrogen or pores, so a deposited film may be denser or lighter. This composition may crystallise, unmix or lose nitrogen when it is really melted.", "check_against_measurements": "None of these values has been checked against measurements.", "atoms_in_the_cell": {"N": 14, "O": 37, "Si": 27, "Ti": 2}, "shows_crystalline_order": false, "formation_energy_ev_per_atom": -2.345, "r2scan_gap_ev": 2.217, "hse06_gap_ev": 3.344, "relaxation": {"converged": true, "steps": 6, "energy_change_ev": -0.098, "largest_force_left_ev_per_angstrom": 0.057}, "structure_from_the_learned_potential": {"cubic_cell_side_angstrom": 10.217, "positions_angstrom": {"N": [[4.059, 5.951, 3.01], [6.988, 1.165, 9.139], [5.93, 7.292, 1.202], [6.774, 4.983, 3.133], [2.496, 3.645, 6.006], [2.871, 8.222, 7.241], [8.734, 8.071, 2.245], [0.158, 9.908, 5.257], [9.965, 4.791, 6.512], [7.756, 9.197, 4.787], [1.299, 7.154, 2.993], [4.56, 5.659, 6.742], [7.6, 5.698, 6.417], [3.56, 2.799, 9.832]], "O": [[5.255, 0.007, 5.055], [9.193, 3.59, 2.673], [1.188, 3.329, 8.398], [4.451, 5.364, 0.065], [9.079, 0.632, 3.117], [4.153, 7.772, 9.507], [0.866, 2.081, 4.162], [9.469, 10.169, 9.743], [4.749, 3.561, 2.009], [6.051, 3.367, 9.821], [9.594, 7.665, 6.23], [2.999, 0.719, 6.286], [1.222, 9.979, 2.696], [5.996, 7.937, 6.432], [8.342, 9.674, 7.396], [2.852, 9.304, 4.438], [2.466, 6.5, 5.201], [6.272, 6.467, 8.677], [4.877, 2.836, 7.212], [4.093, 0.094, 8.725], [3.549, 8.434, 2.161], [5.607, 7.971, 3.809], [1.897, 9.064, 9.726], [1.02, 3.722, 0.759], [6.929, 9.692, 2.083], [9.229, 5.916, 4.087], [7.93, 3.27, 7.84], [9.673, 5.705, 1.409], [3.359, 1.825, 4.019], [7.459, 8.718, 9.814], [2.031, 5.697, 7.648], [8.157, 3.454, 5.076], [1.358, 1.351, 10.146], [0.894, 0.122, 7.796], [1.99, 4.357, 3.535], [4.796, 3.883, 4.698], [8.672, 3.383, 0.113]], "Si": [[8.15, 4.341, 3.677], [0.823, 0.046, 9.408], [5.183, 4.583, 3.248], [8.022, 10.02, 8.98], [7.526, 2.764, 9.347], [5.266, 6.715, 9.934], [8.175, 9.499, 3.133], [4.226, 3.991, 6.228], [1.831, 2.852, 9.831], [2.465, 5.924, 3.664], [9.71, 4.064, 1.199], [3.05, 6.591, 6.733], [1.322, 4.323, 7.116], [4.66, 3.813, 0.42], [6.112, 8.818, 5.067], [4.804, 7.411, 2.526], [3.72, 0.478, 4.861], [6.127, 6.405, 7.041], [9.177, 6.184, 5.82], [9.824, 6.791, 2.617], [8.991, 9.205, 5.978], [2.198, 2.977, 4.427], [7.287, 8.345, 1.173], [3.259, 8.879, 8.803], [8.345, 4.116, 6.565], [2.173, 8.702, 2.996], [0.32, 0.599, 3.816]], "Ti": [[1.761, 9.62, 6.392], [4.889, 1.751, 8.725]]}}, "structure_relaxed_by_dft": {"cubic_cell_side_angstrom": 10.217, "positions_angstrom": {"N": [[4.074, 5.953, 3.027], [7.019, 1.166, 9.158], [5.941, 7.31, 1.208], [6.782, 4.91, 3.125], [2.491, 3.643, 6.012], [2.885, 8.233, 7.23], [8.726, 8.076, 2.273], [0.15, 9.875, 5.233], [9.954, 4.796, 6.52], [7.734, 9.219, 4.784], [1.303, 7.152, 3.014], [4.556, 5.647, 6.751], [7.58, 5.676, 6.402], [3.55, 2.842, 9.804]], "O": [[5.22, 10.213, 5.085], [9.222, 3.573, 2.689], [1.165, 3.344, 8.389], [4.473, 5.392, 0.056], [9.085, 0.638, 3.095], [4.21, 7.819, 9.492], [0.875, 2.066, 4.177], [9.503, 10.154, 9.751], [4.721, 3.575, 1.994], [6.019, 3.335, 9.803], [9.561, 7.661, 6.217], [2.939, 0.743, 6.261], [1.217, 9.971, 2.675], [6.001, 7.932, 6.433], [8.359, 9.662, 7.41], [2.82, 9.31, 4.442], [2.473, 6.474, 5.207], [6.302, 6.463, 8.669], [4.87, 2.807, 7.182], [4.084, 0.137, 8.692], [3.545, 8.435, 2.173], [5.594, 7.975, 3.814], [1.938, 9.077, 9.73], [1.01, 3.715, 0.756], [6.94, 9.713, 2.088], [9.214, 5.906, 4.094], [7.93, 3.295, 7.873], [9.684, 5.708, 1.436], [3.374, 1.818, 4.004], [7.471, 8.727, 9.833], [2.015, 5.707, 7.65], [8.168, 3.422, 5.1], [1.374, 1.354, 10.102], [0.911, 0.085, 7.776], [2.012, 4.342, 3.532], [4.787, 3.883, 4.695], [8.651, 3.428, 0.137]], "Si": [[8.147, 4.283, 3.689], [0.852, 0.032, 9.39], [5.184, 4.572, 3.243], [8.051, 10.018, 8.994], [7.527, 2.772, 9.376], [5.299, 6.735, 9.924], [8.175, 9.518, 3.14], [4.216, 3.987, 6.219], [1.815, 2.866, 9.81], [2.473, 5.915, 3.665], [9.707, 4.074, 1.218], [3.047, 6.591, 6.743], [1.311, 4.34, 7.113], [4.65, 3.836, 0.41], [6.097, 8.822, 5.073], [4.803, 7.412, 2.527], [3.702, 0.478, 4.861], [6.124, 6.396, 7.031], [9.153, 6.178, 5.819], [9.816, 6.792, 2.646], [8.978, 9.209, 5.971], [2.211, 2.965, 4.43], [7.293, 8.364, 1.191], [3.284, 8.894, 8.786], [8.338, 4.106, 6.58], [2.166, 8.698, 2.997], [0.316, 0.589, 3.81]], "Ti": [[1.753, 9.603, 6.367], [4.892, 1.774, 8.726]]}}, "run_times": ["a learned potential's quench at 7 K/ps in LAMMPS, 4 melts to a run, 4 runs (397 to 402 atoms): 5,019 to 5,116 s each on 4 vCPUs (AMD EPYC).", "a learned potential's quench of 6 small cells in LAMMPS (80 atoms): 327 s on 4 vCPUs (AMD EPYC).", "r²SCAN relaxation, 6 runs (77 to 80 atoms): 19 to 66 s each on 16 vCPUs (AMD EPYC, Intel Xeon).", "r²SCAN single point, 6 runs (77 to 80 atoms): 7 to 10 s each on 16 vCPUs (AMD EPYC, Intel Xeon).", "HSE06 single point, 6 runs (77 to 80 atoms): 15 to 30 s each on 16 vCPUs (AMD EPYC)."]}